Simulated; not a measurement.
{"subject": "Diffusion of Cl along the Σ7 (321)[-111] symmetric tilt boundary of Rh (fcc)", "series": ["Solutes and the host's own atoms diffusing along the Σ7 (321)[-111] symmetric tilt boundary of Rh (fcc), in which the moving element changes", "Diffusion of Cl along grain boundaries of Rh (fcc), in which the boundary changes", "Diffusion of Cl along the Σ7 (321)[-111] symmetric tilt boundary of metals, in which the host changes"], "method": "Plane-wave PAW r²SCAN, at a cutoff of 450 eV, with no spin–orbit coupling, zero-point energy, tunnelling or entropy. The periodic cell has 144 sites and one defect, 8.5 Å from its images. Its size is fixed, as are the atoms at its second boundary, 12.4 Å away. The perfect crystal's cell has 108 sites, and meshes that are about as dense. A learned potential proposed the defect's forms and the hops between them, some of several atoms at once, within about 4.5 Å of the boundary. An optimiser of ours then relaxed on r²SCAN's forces the forms that might be lowest, and the forms and saddles of the lowest routes, aiming at 0.03 eV/Å, on 5 k-points and with a Gaussian smearing of 0.25 eV. Those runs had no spin. For some lesser hop it found only a path that stays under the route's top, and no saddle. Hops in which atoms pass from site to site in a ring round the cell were left out. Each relaxed hop was traced from end to end, in steps that move no atom by more than about 1 Å, so a short one may have no points but its ends and its top. No frequencies were calculated. Each energy is a single point on 29 k-points, with a search for lower electronic states, extrapolated from a smearing of 0.15 eV. There the program solves a few k-points and interpolates to the rest, and the search's trials take a coarser mesh. The other methods are such single points on r²SCAN's deciding structures, on 29 k-points, scaled to their own volume of Rh: PBEsol (390 eV, lengths × 0.9943) and RPBE (390 eV, lengths × 1.0142). Lengths, charges and moments are r²SCAN's. A route is a chain of hops that carries Cl on without end, at least partly along the named direction, and its migration barrier is its highest point over that defect's lowest form. A guest and its vacancy or extra atom travel together, within about half the cell's width, so routes on which they part are left out. Each activation energy counts from the lowest state in its own cell, so where the boundary binds the mover it can have a higher one than the crystal and still carry more. An activation energy adds the cost of forming that defect from the lowest state of Cl in the same cell, with the host's atoms taken from or given to the perfect crystal.", "known_errors": "In random cases without a gap, a second search, twice as hard and on another potential, changed the easiest direction's value by 0.03 eV on average (2% of the mean value), and by over 0.1 eV in 4 of 32, and the other direction's by 0.02 eV on average (1% of the mean value), and by over 0.1 eV in 3 of 32. In tests, mostly of metals' grain boundaries, a new search in a cell of about twice the area changed the easiest direction's value by 0.15 eV on average (8% of the mean value), and by over 0.1 eV in 7 of 12, and the other direction's by 0.13 eV on average (6% of the mean value), and by over 0.1 eV in 3 of 11. One ordered boundary or interface at 0 K isn't a real one, which is more disordered and has many routes.", "lab_check": "This sort missed its lab check, of activation energies in metals. Differences between guests in one metal were off by 0.41 eV, or 148% of their measured size. Differences between metals' self-diffusion were off by 0.50 eV, or 54% of their measured size. Most guests' measurements are of the triple product, which includes segregation, and were compared with the route's top over the guest in the perfect crystal. The median of three of our higher-energy boundaries stood for a polycrystal. Each was taken in its easiest direction, though a real polycrystal needs the harder ones too.", "clean_boundary": {"method": "r²SCAN", "crystal": "fcc", "sigma": 7, "disorientation_deg": 38.21, "energy_J_m2": 1.349, "excess_volume_A": 0.25, "work_of_separation_J_m2": 4.01, "roomiest_hole_radius_A": 2.13, "roomiest_hole_radius_in_the_bulk_A": 1.9, "repeat_in_coincidence_cells": 1, "found_by": "A search of 1,778 trials on interatomic potentials, ranked by the learned PET-MAD, varied the grains' slide, the boundary's number of atoms and its repeat, at the crystal's composition. r²SCAN relaxed the lowest candidates, and this is the lowest of those that ended soundly, or the simplest that ties with it."}, "in_the_perfect_crystal": [{"defect": "Cl on a site", "searched": {"PET-MAD": {"starts": 5, "forms": 1}, "r²SCAN": {"forms": 1}}, "forms": [{"form": "A", "Cl": {"neighbours_A": {"Rh": [2.41, 2.41, 2.41, 2.41]}, "next_atom_beyond_those_A": 2.79, "Voronoi_volume_A3": 14.2, "from_the_nearest_Rh_site_A": 0.52, "Bader_charge_e": -0.4}, "over_the_lowest_form_eV": {"r²SCAN": 0.0}}], "lowest_form_over_the_lowest_state_of_Cl_here_eV": {"r²SCAN": 0.0, "PBEsol": 0.0, "RPBE": 0.0}}, {"defect": "Cl in place of Rh, with one Rh vacancy", "searched": {"PET-MAD": {"starts": 20, "forms": 5, "paths": 13}, "r²SCAN": {"forms": 2, "paths": 1, "further_tops_looked_at": 1}}, "forms": [{"form": "A", "Cl": {"neighbours_A": {"Rh": [2.36, 2.36, 2.36, 2.36]}, "next_atom_beyond_those_A": 3.04, "Voronoi_volume_A3": 17.0, "from_the_nearest_Rh_site_A": 1.34, "Bader_charge_e": -0.42}, "emptiest_Rh_site_before_it_was_emptied": {"neighbours_A": {"Rh": [2.69, 2.69, 2.69, 2.69, 2.69, 2.69, 2.69, 2.69, 2.69, 2.69, 2.69, 2.69]}, "next_atom_beyond_those_A": 3.8, "Voronoi_volume_A3": 13.7}, "nearest_atom_to_that_site_now_A": 1.35, "Cl_to_that_A": 1.35, "over_the_lowest_form_eV": {"r²SCAN": 0.0}}, {"form": "B", "Cl": {"neighbours_A": {"Rh": [2.41, 2.41, 2.42, 2.42]}, "next_atom_beyond_those_A": 2.76, "Voronoi_volume_A3": 14.3, "from_the_nearest_Rh_site_A": 0.54, "Bader_charge_e": -0.41}, "emptiest_Rh_site_before_it_was_emptied": {"neighbours_A": {"Rh": [2.69, 2.69, 2.69, 2.69, 2.69, 2.69, 2.69, 2.69, 2.69, 2.69, 2.69, 2.69]}, "next_atom_beyond_those_A": 3.8, "Voronoi_volume_A3": 13.7}, "nearest_atom_to_that_site_now_A": 2.59, "Cl_to_that_A": 4.21, "over_the_lowest_form_eV": {"r²SCAN": 1.24}}], "lowest_form_over_the_lowest_state_of_Cl_here_eV": {"r²SCAN": 0.44, "PBEsol": 0.79, "RPBE": 0.46}, "main_hops": [{"hop": 1, "between_forms": ["A", "B"], "atoms_that_move_A": [["Rh", 2.57], ["Cl", 1.02]], "Cl_at_the_top": {"neighbours_A": {"Rh": [2.35, 2.37, 2.38, 2.38, 2.45]}, "next_atom_beyond_those_A": 2.99, "Voronoi_volume_A3": 15.2, "Bader_charge_e": -0.4}, "top_over_its_two_ends_eV": {"r²SCAN": [2.29, 1.04]}, "top_over_the_lowest_form_eV": {"r²SCAN": 2.29}}], "lowest_route_in_any_direction": {"hops_in_a_repeat": 4, "repeat_A": 2.69, "highest_hop": 1, "migration_barrier_eV": {"r²SCAN": 2.29, "PBEsol": 2.39, "RPBE": 2.13}}}, {"defect": "Cl as an interstitial, or on a site beside an interstitial Rh atom", "searched": {"PET-MAD": {"starts": 44, "forms": 3, "paths": 24}, "r²SCAN": {"forms": 2, "paths": 1}}, "forms": [{"form": "A", "Cl": {"neighbours_A": {"Rh": [2.15, 2.15, 2.15, 2.15, 2.15, 2.15]}, "next_atom_beyond_those_A": 3.34, "Voronoi_volume_A3": 9.9, "from_the_nearest_Rh_site_A": 1.9, "Bader_charge_e": -0.42}, "over_the_lowest_form_eV": {"r²SCAN": 0.0}}, {"form": "B", "Cl": {"neighbours_A": {"Rh": [2.06, 2.06, 2.06, 2.06]}, "next_atom_beyond_those_A": 3.18, "Voronoi_volume_A3": 11.9, "from_the_nearest_Rh_site_A": 1.65, "Bader_charge_e": -0.31}, "over_the_lowest_form_eV": {"r²SCAN": 0.41}}], "lowest_form_over_the_lowest_state_of_Cl_here_eV": {"r²SCAN": 2.51, "PBEsol": 2.51, "RPBE": 2.36}, "main_hops": [{"hop": 1, "between_forms": ["B", "A"], "atoms_that_move_A": [["Cl", 1.65]], "Cl_at_the_top": {"neighbours_A": {"Rh": [2.04, 2.04, 2.04, 2.41, 2.61, 2.61, 2.62]}, "next_atom_beyond_those_A": 3.12, "Voronoi_volume_A3": 11.1, "Bader_charge_e": -0.4}, "top_over_its_two_ends_eV": {"r²SCAN": [0.95, 1.36]}, "top_over_the_lowest_form_eV": {"r²SCAN": 1.36}}], "lowest_route_in_any_direction": {"hops_in_a_repeat": 2, "repeat_A": 2.69, "highest_hop": 1, "migration_barrier_eV": {"r²SCAN": 1.36, "PBEsol": 1.51, "RPBE": 1.23}}}], "at_the_boundary": [{"defect": "Cl on a site", "searched": {"PET-MAD": {"starts": 25, "forms": 9}, "r²SCAN": {"forms": 3}}, "forms": [{"form": "A", "Cl": {"height_A": 0.45, "neighbours_A": {"Rh": [2.35, 2.4, 2.4, 2.47, 2.65]}, "next_atom_beyond_those_A": 2.94, "Voronoi_volume_A3": 15.4, "from_the_nearest_Rh_site_A": 0.56, "Bader_charge_e": -0.4}, "over_the_lowest_form_eV": {"r²SCAN": 0.0}}], "lowest_form_over_the_lowest_state_of_Cl_here_eV": {"r²SCAN": 0.0, "PBEsol": 0.0, "RPBE": 0.0}}, {"defect": "Cl in place of Rh, with one Rh vacancy", "searched": {"PET-MAD": {"starts": 292, "forms": 223, "paths": 540}, "r²SCAN": {"forms": 12, "paths": 11, "further_tops_looked_at": 21}}, "forms": [{"form": "A", "Cl": {"height_A": 0.56, "neighbours_A": {"Rh": [2.35, 2.39, 2.47, 2.66]}, "next_atom_beyond_those_A": 3.03, "Voronoi_volume_A3": 17.8, "from_the_nearest_Rh_site_A": 0.8, "Bader_charge_e": -0.43}, "emptiest_Rh_site_before_it_was_emptied": {"height_A": 0.52, "neighbours_A": {"Rh": [2.48, 2.52, 2.55, 2.58, 2.59, 2.6, 2.61, 2.64, 2.66]}, "next_atom_beyond_those_A": 3.45, "Voronoi_volume_A3": 14.0}, "nearest_atom_to_that_site_now_A": 1.76, "Cl_to_that_A": 1.76, "over_the_lowest_form_eV": {"r²SCAN": 0.0}}, {"form": "B", "Cl": {"height_A": 0.62, "neighbours_A": {"Rh": [2.36, 2.42, 2.44, 2.62, 2.87]}, "next_atom_beyond_those_A": 3.21, "Voronoi_volume_A3": 17.6, "from_the_nearest_Rh_site_A": 1.01, "Bader_charge_e": -0.44}, "emptiest_Rh_site_before_it_was_emptied": {"height_A": 0.52, "neighbours_A": {"Rh": [2.48, 2.52, 2.55, 2.58, 2.59, 2.6, 2.61, 2.64, 2.66]}, "next_atom_beyond_those_A": 3.45, "Voronoi_volume_A3": 14.0}, "nearest_atom_to_that_site_now_A": 1.56, "Cl_to_that_A": 1.56, "over_the_lowest_form_eV": {"r²SCAN": 0.34}}, {"form": "C", "Cl": {"height_A": 0.9, "neighbours_A": {"Rh": [2.36, 2.46, 2.47, 2.52]}, "next_atom_beyond_those_A": 2.97, "Voronoi_volume_A3": 17.4, "from_the_nearest_Rh_site_A": 0.98, "Bader_charge_e": -0.45}, "emptiest_Rh_site_before_it_was_emptied": {"height_A": 0.52, "neighbours_A": {"Rh": [2.48, 2.52, 2.55, 2.58, 2.59, 2.6, 2.61, 2.64, 2.66]}, "next_atom_beyond_those_A": 3.45, "Voronoi_volume_A3": 14.0}, "nearest_atom_to_that_site_now_A": 1.65, "Cl_to_that_A": 1.65, "over_the_lowest_form_eV": {"r²SCAN": 0.69}}, {"form": "D", "Cl": {"height_A": 0.5, "neighbours_A": {"Rh": [2.31, 2.36, 2.47, 2.48, 2.51]}, "next_atom_beyond_those_A": 2.99, "Voronoi_volume_A3": 15.2, "from_the_nearest_Rh_site_A": 0.9, "Bader_charge_e": -0.44}, "emptiest_Rh_site_before_it_was_emptied": {"height_A": 0.52, "neighbours_A": {"Rh": [2.48, 2.52, 2.55, 2.58, 2.59, 2.6, 2.61, 2.64, 2.66]}, "next_atom_beyond_those_A": 3.45, "Voronoi_volume_A3": 14.0}, "nearest_atom_to_that_site_now_A": 1.6, "Cl_to_that_A": 2.9, "host_atoms_well_off_their_sites": 1, "over_the_lowest_form_eV": {"r²SCAN": 0.79}}, {"form": "E", "Cl": {"height_A": 0.62, "neighbours_A": {"Rh": [2.43, 2.44, 2.46, 2.47, 2.64, 2.78, 2.92, 2.94]}, "next_atom_beyond_those_A": 3.07, "Voronoi_volume_A3": 15.3, "from_the_nearest_Rh_site_A": 0.34, "Bader_charge_e": -0.45}, "emptiest_Rh_site_before_it_was_emptied": {"height_A": 0.52, "neighbours_A": {"Rh": [2.48, 2.52, 2.55, 2.58, 2.59, 2.6, 2.61, 2.64, 2.66]}, "next_atom_beyond_those_A": 3.45, "Voronoi_volume_A3": 14.0}, "nearest_atom_to_that_site_now_A": 1.35, "Cl_to_that_A": 4.35, "host_atoms_well_off_their_sites": 1, "over_the_lowest_form_eV": {"r²SCAN": 1.09}}, {"form": "F", "Cl": {"height_A": 0.49, "neighbours_A": {"Rh": [2.32, 2.33, 2.41, 2.5, 2.54, 2.74, 2.79, 2.96, 2.99]}, "next_atom_beyond_those_A": 3.45, "Voronoi_volume_A3": 14.3, "from_the_nearest_Rh_site_A": 0.5, "Bader_charge_e": -0.44}, "emptiest_Rh_site_before_it_was_emptied": {"height_A": 1.38, "neighbours_A": {"Rh": [2.55, 2.61, 2.63, 2.66, 2.68, 2.68, 2.72, 2.72, 2.73, 2.74, 2.91]}, "next_atom_beyond_those_A": 3.59, "Voronoi_volume_A3": 14.5}, "nearest_atom_to_that_site_now_A": 2.3, "Cl_to_that_A": 3.96, "over_the_lowest_form_eV": {"r²SCAN": 1.61}}], "lowest_form_over_the_lowest_state_of_Cl_here_eV": {"r²SCAN": 0.14, "PBEsol": 0.29, "RPBE": 0.1}, "main_hops": [{"hop": 1, "between_forms": ["C", "one that isn't listed"], "atoms_that_move_A": [["Rh", 2.3], ["Cl", 1.24]], "Cl_at_the_top": {"height_A": 1.09, "neighbours_A": {"Rh": [2.35, 2.37, 2.44, 2.46, 2.49]}, "next_atom_beyond_those_A": 2.93, "Voronoi_volume_A3": 14.7, "Bader_charge_e": -0.43}, "top_over_the_lowest_form_eV": {"r²SCAN": 1.54}}, {"hop": 2, "between_forms": ["B", "C"], "atoms_that_move_A": [["Rh", 2.32], ["Rh", 1.97], ["Cl", 1.34]], "Cl_at_the_top": {"height_A": 0.83, "neighbours_A": {"Rh": [2.41, 2.41, 2.42, 2.43, 2.62]}, "next_atom_beyond_those_A": 2.96, "Voronoi_volume_A3": 15.2, "Bader_charge_e": -0.44}, "top_over_its_two_ends_eV": {"r²SCAN": [1.25, 0.9]}, "top_over_the_lowest_form_eV": {"r²SCAN": 1.59}}, {"hop": 3, "between_forms": ["C", "D"], "atoms_that_move_A": [["Rh", 2.41], ["Cl", 1.66], ["Rh", 1.21]], "Cl_at_the_top": {"height_A": 0.34, "neighbours_A": {"Rh": [2.28, 2.32, 2.36, 2.4]}, "next_atom_beyond_those_A": 2.81, "Voronoi_volume_A3": 15.3, "Bader_charge_e": -0.43}, "top_over_its_two_ends_eV": {"r²SCAN": [1.01, 0.91]}, "top_over_the_lowest_form_eV": {"r²SCAN": 1.7}}, {"hop": 4, "between_forms": ["F", "E"], "atoms_that_move_A": [["Rh", 2.23], ["Rh", 1.07]], "Rh_at_the_top": {"height_A": 0.57, "neighbours_A": {"Rh": [2.48, 2.52, 2.57, 2.6, 2.6, 2.63, 2.64, 2.8, 2.96, 3.15]}, "next_atom_beyond_those_A": 3.51, "Voronoi_volume_A3": 15.3, "Bader_charge_e": 0.02}, "top": "A saddle that converged only to 0.17 eV/Å.", "top_over_its_two_ends_eV": {"r²SCAN": [0.12, 0.63]}, "top_over_the_lowest_form_eV": {"r²SCAN": 1.73}}], "lowest_route_along_[-111]": {"hops_in_a_repeat": 8, "repeat_A": {"[-111]": 6.58, "[1-45]": 0.0}, "highest_hop": 2, "migration_barrier_eV": {"r²SCAN": 1.59, "PBEsol": 1.61, "RPBE": 1.48}}, "lowest_route_along_[1-45]": {"hops_in_a_repeat": 9, "repeat_A": {"[-111]": 2.19, "[1-45]": 4.11}, "highest_hop": 4, "migration_barrier_eV": {"r²SCAN": 1.73, "PBEsol": 1.71, "RPBE": 1.61}}}, {"defect": "Cl as an interstitial, or on a site beside an interstitial Rh atom", "searched": {"PET-MAD": {"starts": 173, "forms": 41, "paths": 1014}, "r²SCAN": {"forms": 5, "paths": 3, "further_tops_looked_at": 14}}, "forms": [{"form": "A", "Cl": {"height_A": 0.71, "neighbours_A": {"Rh": [2.27, 2.3, 2.41, 2.42, 2.62, 2.71]}, "next_atom_beyond_those_A": 2.96, "Voronoi_volume_A3": 14.3, "from_the_nearest_Rh_site_A": 0.54, "Bader_charge_e": -0.43}, "Rh_atom_farthest_off_a_site": {"height_A": 0.32, "neighbours_A": {"Rh": [2.38, 2.4, 2.47, 2.51, 2.55, 2.6, 2.66, 2.75], "Cl": [2.41]}, "next_atom_beyond_those_A": 3.36, "Voronoi_volume_A3": 12.7, "from_the_nearest_Rh_site_A": 1.88}, "Cl_to_that_A": 2.41, "host_atoms_well_off_their_sites": 1, "over_the_lowest_form_eV": {"r²SCAN": 0.0}}, {"form": "B", "Cl": {"height_A": 0.47, "neighbours_A": {"Rh": [2.27, 2.28, 2.31, 2.34, 2.39, 2.42, 2.62, 2.68, 2.71]}, "next_atom_beyond_those_A": 3.31, "Voronoi_volume_A3": 11.5, "from_the_nearest_Rh_site_A": 2.07, "Bader_charge_e": -0.46}, "over_the_lowest_form_eV": {"r²SCAN": 0.01}}, {"form": "C", "Cl": {"height_A": 0.48, "neighbours_A": {"Rh": [2.34, 2.35, 2.36, 2.46, 2.58]}, "next_atom_beyond_those_A": 2.94, "Voronoi_volume_A3": 15.3, "from_the_nearest_Rh_site_A": 0.61, "Bader_charge_e": -0.41}, "Rh_atom_farthest_off_a_site": {"height_A": 0.42, "neighbours_A": {"Rh": [2.36, 2.4, 2.43, 2.48, 2.49, 2.49, 2.55, 2.58, 2.61]}, "next_atom_beyond_those_A": 3.37, "Voronoi_volume_A3": 12.2, "from_the_nearest_Rh_site_A": 2.03}, "Cl_to_that_A": 4.49, "host_atoms_well_off_their_sites": 1, "over_the_lowest_form_eV": {"r²SCAN": 0.07}}, {"form": "D", "Cl": {"height_A": 0.03, "neighbours_A": {"Rh": [2.19, 2.21, 2.21, 2.22, 2.42]}, "next_atom_beyond_those_A": 3.02, "Voronoi_volume_A3": 13.1, "from_the_nearest_Rh_site_A": 1.24, "Bader_charge_e": -0.4}, "host_atoms_well_off_their_sites": 1, "over_the_lowest_form_eV": {"r²SCAN": 0.84}}], "lowest_form_over_the_lowest_state_of_Cl_here_eV": {"r²SCAN": 1.4, "PBEsol": 1.23, "RPBE": 1.27}, "main_hops": [{"hop": 1, "between_forms": ["B", "one that isn't listed"], "atoms_that_move_A": [["Rh", 2.3], ["Cl", 2.03]], "Cl_at_the_top": {"height_A": 0.01, "neighbours_A": {"Rh": [2.21, 2.26, 2.28, 2.3, 2.5, 2.68]}, "next_atom_beyond_those_A": 3.11, "Voronoi_volume_A3": 13.6, "Bader_charge_e": -0.43}, "top_over_the_lowest_form_eV": {"r²SCAN": 0.92}}, {"hop": 2, "between_forms": ["D", "B"], "atoms_that_move_A": [["Cl", 1.56], ["Rh", 0.98]], "Cl_at_the_top": {"height_A": 0.33, "neighbours_A": {"Rh": [2.15, 2.19, 2.19, 2.23, 2.36]}, "next_atom_beyond_those_A": 2.79, "Voronoi_volume_A3": 12.2, "Bader_charge_e": -0.42}, "top_over_its_two_ends_eV": {"r²SCAN": [0.1, 0.93]}, "top_over_the_lowest_form_eV": {"r²SCAN": 0.94}}], "lowest_route_along_[-111]": {"hops_in_a_repeat": 6, "repeat_A": {"[-111]": 2.19, "[1-45]": 8.21}, "highest_hop": 2, "migration_barrier_eV": {"r²SCAN": 0.94, "PBEsol": 1.27, "RPBE": 0.89}}, "lowest_route_along_[1-45]": {"hops_in_a_repeat": 6, "repeat_A": {"[-111]": 2.19, "[1-45]": 8.21}, "highest_hop": 2, "migration_barrier_eV": {"r²SCAN": 0.94, "PBEsol": 1.27, "RPBE": 0.89}}}], "result": {"in the perfect crystal": {"carried_in_r²SCAN_by": "Cl in place of Rh, with one Rh vacancy", "activation_energy_eV": {"r²SCAN": 2.73, "PBEsol": 3.18, "RPBE": 2.6}}, "along [-111]": {"carried_in_r²SCAN_by": "Cl in place of Rh, with one Rh vacancy", "activation_energy_eV": {"r²SCAN": 1.73, "PBEsol": 1.9, "RPBE": 1.58}}, "along [1-45]": {"carried_in_r²SCAN_by": "Cl in place of Rh, with one Rh vacancy", "activation_energy_eV": {"r²SCAN": 1.87, "PBEsol": 2.0, "RPBE": 1.71}}, "segregation_energy_eV_negative_if_bound": {"r²SCAN": -1.6, "PBEsol": -1.61, "RPBE": -1.45}, "easiest_top_over_the_lowest_state_in_the_perfect_crystal_eV": {"r²SCAN": 0.13, "PBEsol": 0.29, "RPBE": 0.13}, "easiest_direction_less_the_perfect_crystal_eV": {"r²SCAN": -1.0, "PBEsol": -1.28, "RPBE": -1.02}, "agreement": "The methods agree on the sign. In r²SCAN, PBEsol and RPBE the activation energy is lower along the boundary. They span 0.28 eV, or 22% of the largest.", "with_the_segregation_energy_counted": {"about": "That difference plus the segregation energy is the change in the activation energy of the flux of Cl, while it's dilute and in equilibrium with the perfect crystal. A strongly bound one soon fills its sites, and then gains less.", "easiest_direction_less_the_perfect_crystal_eV": {"r²SCAN": -2.6, "PBEsol": -2.89, "RPBE": -2.47}, "agreement": "The methods agree on the sign. In r²SCAN, PBEsol and RPBE that flux has a lower activation energy along the boundary. They span 0.42 eV, or 15% of the largest."}, "log10_rates": {"about": "The common logarithm of (kT/h) exp(−E/kT), per second, with that activation energy as E. The prefactor is assumed, and entropies and correlation are left out, so it may be off by a few powers of ten.", "at_100_C": {"easiest direction": {"r²SCAN": -10.5, "PBEsol": -12.8, "RPBE": -8.4, "spread": 4.4}, "perfect crystal": {"r²SCAN": -24.0, "PBEsol": -30.1, "RPBE": -22.2, "spread": 7.9}}, "at_400_C": {"easiest direction": {"r²SCAN": 0.2, "PBEsol": -1.1, "RPBE": 1.3, "spread": 2.4}, "perfect crystal": {"r²SCAN": -7.3, "PBEsol": -10.7, "RPBE": -6.3, "spread": 4.4}}}}, "structures": {"of": "Cl in place of Rh, with one Rh vacancy, at the boundary, relaxed in r²SCAN", "cell_A": [[8.7772, -4.1051, 0.0], [2.1943, 8.2103, 0.0], [0.0, 0.0, 24.8754]], "boundary_at_z_A": 12.44, "symbols": "Rh Rh Rh Rh Rh Rh Rh Rh Rh Rh Rh Rh Rh Rh Rh Rh Rh Rh Rh Rh Rh Rh Rh Rh Rh Rh Rh Rh Rh Rh Rh Rh Rh Rh Rh Rh Rh Rh Rh Rh Rh Rh Rh Rh Rh Rh Rh Rh Rh Rh Rh Rh Rh Rh Rh Rh Rh Rh Rh Rh Rh Rh Rh Rh Rh Rh Rh Rh Rh Rh Rh Rh Rh Rh Rh Rh Rh Rh Rh Rh Rh Rh Rh Rh Rh Rh Rh Rh Rh Rh Rh Rh Rh Rh Rh Rh Rh Rh Rh Rh Rh Rh Rh Rh Rh Rh Rh Rh Rh Rh Rh Rh Rh Rh Rh Rh Rh Rh Rh Rh Rh Rh Rh Rh Rh Rh Rh Rh Rh Rh Rh Rh Rh Rh Rh Rh Rh Rh Rh Rh Rh Rh Cl", "lowest_form_A": [[2.66, 3.67, 0.52], [0.66, 5.29, 0.85], [0.54, 2.43, 1.38], [-1.68, 3.95, 1.9], [1.61, 3.95, 22.97], [1.64, 6.53, 23.5], [-0.44, 1.18, 24.03], [-0.63, 3.67, 24.35], [9.25, 3.67, 0.52], [7.24, 5.29, 0.85], [7.12, 2.43, 1.38], [4.9, 3.95, 1.9], [8.19, 3.95, 22.97], [8.22, 6.53, 23.5], [6.14, 1.18, 24.03], [5.96, 3.67, 24.35], [7.05, 7.78, 0.52], [5.04, 9.39, 0.85], [4.93, 6.53, 1.38], [2.71, 8.06, 1.9], [6.0, 8.06, 22.97], [6.02, 10.64, 23.5], [3.95, 5.29, 24.03], [3.76, 7.78, 24.35], [2.74, 5.44, 2.43], [2.73, 2.79, 2.95], [0.53, 4.26, 3.41], [0.54, 1.63, 3.95], [-1.66, 3.1, 4.45], [2.74, 4.56, 4.98], [0.54, 6.02, 5.47], [0.53, 3.4, 5.96], [0.54, 0.78, 6.49], [2.72, 6.35, 7.0], [2.73, 3.72, 7.51], [0.53, 5.17, 8.01], [0.52, 2.54, 8.51], [-1.67, 4.0, 9.05], [2.69, 5.48, 9.55], [2.7, 2.86, 10.08], [0.53, 4.29, 10.54], [0.54, 1.72, 11.03], [4.67, 2.96, 11.68], [-0.45, 4.53, 12.93], [1.66, 2.97, 13.11], [1.7, 5.64, 13.85], [3.89, 4.18, 14.3], [-0.5, 2.73, 14.8], [-0.52, 5.38, 15.36], [1.68, 3.9, 15.82], [1.66, 6.56, 16.37], [3.85, 5.09, 16.86], [-0.53, 3.63, 17.38], [1.65, 2.17, 17.88], [1.66, 4.81, 18.37], [1.65, 7.44, 18.91], [-0.54, 1.87, 19.4], [-0.54, 4.51, 19.9], [1.65, 3.06, 20.42], [1.65, 5.7, 20.93], [3.83, 4.23, 21.46], [-0.56, 2.76, 21.92], [-0.54, 5.43, 22.44], [9.33, 5.44, 2.43], [9.31, 2.79, 2.95], [7.11, 4.26, 3.42], [7.12, 1.63, 3.94], [4.93, 3.1, 4.45], [9.31, 4.56, 4.97], [7.12, 6.03, 5.48], [7.11, 3.39, 5.96], [7.12, 0.77, 6.49], [9.3, 6.35, 6.98], [9.3, 3.7, 7.48], [7.11, 5.16, 8.01], [7.1, 2.53, 8.52], [4.92, 4.0, 9.07], [9.32, 5.46, 9.5], [9.27, 2.81, 9.99], [7.16, 4.31, 10.57], [7.1, 1.75, 11.11], [9.16, 7.01, 11.63], [9.49, 4.52, 11.9], [6.13, 4.5, 12.96], [8.18, 2.92, 13.3], [8.26, 5.7, 13.81], [10.45, 4.2, 14.34], [6.03, 2.71, 14.84], [6.06, 5.38, 15.38], [8.24, 3.91, 15.85], [8.26, 6.56, 16.34], [10.43, 5.1, 16.86], [6.04, 3.63, 17.39], [8.24, 2.17, 17.89], [8.24, 4.82, 18.38], [8.23, 7.44, 18.91], [6.05, 1.87, 19.4], [6.04, 4.52, 19.9], [8.24, 3.06, 20.43], [8.23, 5.7, 20.93], [10.41, 4.23, 21.46], [6.03, 2.76, 21.92], [6.04, 5.43, 22.44], [7.13, 9.55, 2.43], [7.12, 6.89, 2.95], [4.92, 8.36, 3.42], [4.93, 5.74, 3.95], [2.73, 7.2, 4.46], [7.12, 8.67, 4.98], [4.93, 10.14, 5.48], [4.92, 7.51, 5.98], [4.93, 4.88, 6.5], [7.12, 10.46, 6.99], [7.12, 7.82, 7.5], [4.92, 9.29, 8.02], [4.9, 6.64, 8.53], [2.73, 8.12, 9.03], [7.12, 9.61, 9.52], [7.1, 6.92, 10.01], [4.96, 8.42, 10.51], [4.99, 5.81, 11.09], [7.18, 8.66, 11.91], [3.84, 8.54, 12.85], [5.96, 7.01, 13.32], [6.0, 9.8, 13.82], [8.28, 8.31, 14.31], [3.86, 6.85, 14.86], [3.84, 9.49, 15.32], [6.06, 8.03, 15.84], [6.05, 10.65, 16.36], [8.24, 9.19, 16.86], [3.85, 7.75, 17.39], [6.05, 6.28, 17.89], [6.05, 8.92, 18.38], [6.04, 11.55, 18.92], [3.85, 5.98, 19.39], [3.85, 8.62, 19.9], [6.04, 7.17, 20.43], [6.04, 9.81, 20.94], [8.22, 8.34, 21.46], [3.83, 6.87, 21.92], [3.84, 9.53, 22.44], [2.79, 6.3, 11.88]], "top_of_the_easiest_route_A": [[2.66, 3.67, 0.52], [0.66, 5.29, 0.85], [0.54, 2.43, 1.38], [-1.68, 3.95, 1.9], [1.61, 3.95, 22.97], [1.64, 6.53, 23.5], [-0.44, 1.18, 24.03], [-0.63, 3.67, 24.35], [9.25, 3.67, 0.52], [7.24, 5.29, 0.85], [7.12, 2.43, 1.38], [4.9, 3.95, 1.9], [8.19, 3.95, 22.97], [8.22, 6.53, 23.5], [6.14, 1.18, 24.03], [5.96, 3.67, 24.35], [7.05, 7.78, 0.52], [5.04, 9.39, 0.85], [4.93, 6.53, 1.38], [2.71, 8.06, 1.9], [6.0, 8.06, 22.97], [6.02, 10.64, 23.5], [3.95, 5.29, 24.03], [3.76, 7.78, 24.35], [2.75, 5.44, 2.43], [2.74, 2.77, 2.95], [0.54, 4.24, 3.41], [0.55, 1.61, 3.94], [-1.64, 3.07, 4.45], [2.75, 4.54, 4.97], [0.55, 6.0, 5.47], [0.55, 3.36, 5.96], [0.56, 0.74, 6.49], [2.74, 6.3, 6.99], [2.74, 3.66, 7.48], [0.55, 5.13, 8.0], [0.55, 2.48, 8.5], [-1.63, 3.95, 9.04], [2.74, 5.4, 9.52], [2.74, 2.75, 10.03], [0.56, 4.23, 10.51], [0.54, 1.68, 11.07], [2.71, 7.15, 11.49], [0.48, 3.85, 13.07], [2.84, 4.4, 12.03], [1.68, 8.4, 14.34], [3.91, 4.26, 14.36], [-0.6, 2.73, 14.94], [-0.56, 5.39, 15.38], [1.64, 3.97, 15.8], [1.63, 6.61, 16.38], [3.82, 5.15, 16.85], [-0.56, 3.67, 17.41], [1.64, 2.23, 17.9], [1.64, 4.85, 18.37], [1.64, 7.48, 18.93], [-0.55, 1.9, 19.42], [-0.55, 4.55, 19.91], [1.64, 3.09, 20.44], [1.64, 5.72, 20.93], [3.83, 4.25, 21.46], [-0.56, 2.78, 21.93], [-0.55, 5.44, 22.45], [9.33, 5.44, 2.43], [9.32, 2.77, 2.95], [7.12, 4.24, 3.41], [7.13, 1.61, 3.94], [4.94, 3.07, 4.45], [9.33, 4.54, 4.97], [7.14, 5.99, 5.48], [7.13, 3.35, 5.97], [7.14, 0.73, 6.5], [9.32, 6.31, 6.98], [9.32, 3.67, 7.48], [7.14, 5.13, 8.02], [7.14, 2.48, 8.53], [4.94, 3.95, 9.02], [9.33, 5.44, 9.54], [9.33, 2.78, 10.02], [7.16, 4.24, 10.54], [7.19, 1.6, 11.09], [9.32, 7.17, 11.7], [9.34, 4.57, 11.96], [6.16, 4.51, 12.97], [8.04, 2.74, 13.19], [8.2, 5.83, 13.83], [6.05, 2.77, 14.87], [6.04, 5.46, 15.37], [8.25, 3.96, 15.82], [8.21, 6.61, 16.38], [10.42, 5.13, 16.9], [6.03, 3.68, 17.39], [8.22, 2.21, 17.88], [8.22, 4.85, 18.39], [8.22, 7.48, 18.93], [6.03, 1.9, 19.4], [6.03, 4.55, 19.9], [8.22, 3.08, 20.42], [8.22, 5.72, 20.94], [10.41, 4.24, 21.46], [6.02, 2.78, 21.92], [6.03, 5.44, 22.45], [7.14, 9.54, 2.43], [7.12, 6.88, 2.95], [4.93, 8.35, 3.41], [4.94, 5.71, 3.94], [2.75, 7.18, 4.45], [7.14, 8.64, 4.97], [4.94, 10.09, 5.47], [4.93, 7.46, 5.96], [4.95, 4.84, 6.5], [7.13, 10.41, 6.98], [7.13, 7.76, 7.49], [4.94, 9.22, 8.01], [4.94, 6.58, 8.52], [2.75, 8.07, 9.01], [7.15, 9.52, 9.5], [7.14, 6.87, 10.05], [4.96, 8.35, 10.58], [4.94, 5.72, 11.07], [7.07, 11.14, 11.55], [7.21, 8.65, 11.93], [3.92, 8.83, 12.99], [5.85, 7.01, 13.22], [6.02, 9.96, 13.78], [8.28, 8.38, 14.28], [3.84, 6.93, 14.87], [3.84, 9.59, 15.37], [6.04, 8.1, 15.8], [6.02, 10.72, 16.36], [8.2, 9.23, 16.86], [3.84, 7.79, 17.39], [6.03, 6.33, 17.9], [6.04, 8.96, 18.37], [6.02, 11.59, 18.91], [3.84, 6.02, 19.39], [3.84, 8.66, 19.9], [6.03, 7.19, 20.43], [6.03, 9.83, 20.93], [8.21, 8.36, 21.47], [3.83, 6.88, 21.92], [3.84, 9.54, 22.45], [1.52, 6.02, 13.27]]}, "run_times": ["search for forms and paths on the learned potential PET-MAD, 24 runs (107 to 145 atoms): 2 to 1,641 s each on 8 vCPUs (AMD EPYC, Intel Xeon).", "search for forms and paths on the learned potential PET-MAD, 2 runs (143 to 145 atoms): 4,117 to 6,573 s each on 16 vCPUs (AMD EPYC).", "r²SCAN relaxations of forms, paths and saddles in the DFT code, 74 runs (107 to 145 atoms): 167 to 18,846 s each on 8 vCPUs (AMD EPYC, AMD EPYC 9755, Intel Xeon, Intel Xeon 6975P-C).", "r²SCAN single point, with a search for lower electronic states, in the DFT code, 15 runs (107 to 144 atoms): 35 to 59 s each on one H100.", "PBEsol stresses of the perfect crystal, for its lattice, in the DFT code (1 atoms): 6 s on 16 vCPUs (AMD EPYC).", "PBEsol single point, with a search for lower electronic states, in the DFT code, 12 runs (108 to 145 atoms): 24 to 33 s each on one H100.", "RPBE stresses of the perfect crystal, for its lattice, in the DFT code (1 atoms): 5 s on 16 vCPUs (AMD EPYC).", "RPBE single point, with a search for lower electronic states, in the DFT code, 12 runs (108 to 145 atoms): 20 to 40 s each on one H100.", "r²SCAN single point, with a search for lower electronic states, in the DFT code, 9 runs (109 to 145 atoms): 240 to 1,125 s each on 16 vCPUs (AMD EPYC, Intel Xeon).", "r²SCAN single point, with a search for lower electronic states, in the DFT code, 2 runs (108 to 144 atoms): 39 to 45 s each on one H200.", "PBEsol single point, with a search for lower electronic states, in the DFT code, 2 runs (107 atoms): 249 to 360 s each on 8 vCPUs (AMD EPYC, Intel Xeon).", "RPBE single point, with a search for lower electronic states, in the DFT code, 2 runs (107 atoms): 237 to 432 s each on 8 vCPUs (AMD EPYC, Intel Xeon).", "PBEsol single point, with a search for lower electronic states, in the DFT code, 2 runs (109 atoms): 217 to 264 s each on 16 vCPUs (AMD EPYC, Intel Xeon).", "RPBE single point, with a search for lower electronic states, in the DFT code, 2 runs (109 atoms): 337 to 390 s each on 16 vCPUs (Intel Xeon).", "PBEsol single point, with a search for lower electronic states, in the DFT code (108 atoms): 25 s on one H200.", "RPBE single point, with a search for lower electronic states, in the DFT code (108 atoms): 25 s on one H200."]}